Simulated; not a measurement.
{"series": "Wet etching by OH⁻, with 3 further water molecules: Si–Si bonds of a centre with OH in cages cut from silicon", "what_changes": "the site", "about": "These values are gathered from the members' own records, and the series may have further members that aren't given here. A pair of members is compared in the methods that have both. The methods disagree on it if two put it in opposite orders, each by more than any stated margin, and it's otherwise too close to tell if one is within that margin. Signs are counted likewise. A percentage is null where the mean size is within the margin. Agreement between methods doesn't show that they're right.", "quantities": [{"quantity": "the free-energy barrier at 25 °C, in kJ/mol, as the largest rise from the separate reactants, their complex or an intermediate", "methods_and_checks": ["Each cluster is a free molecule, whose name gives the bond that breaks after a dash, or as atoms 1 and 2 of its SMILES, and one step's rate isn't a film's etch rate. The functionals' values are def2-TZVPD single points by PySCF 2.15.1, in SMD water unless another continuum is named, on B3LYP-D4's structures, which a learned potential proposed, and with B3LYP-D4's vibrations. Any CCSD(T) is Psi4 1.11's DLPNO, with MP2's correction to the basis limit and ωB97M-V's solvation. The separate reactants are the cluster alone, and the etchant with its waters, each at 1 mol/L but for water, which is pure. Every method's barrier is along the path whose top is the lowest found by ωB97M-V, though it may start from a minimum beside that path, and every method's highest free energy is on that same path, which needn't be the lowest by the other methods. These calculations missed their check against measurements. ωB97M-V's barriers are 13 kJ/mol (17%) off on average for molecules in water, and order 49 of 53 clearly different pairs rightly, but its differences are about as far off as the measured ones are large. Against films' etch rates it's 27 kJ/mol (30%) off for Si, Ge and their compounds, and 44 (54%) too low for metals' oxides. It orders only 24 of 35 clear pairs of films rightly, and wrongly makes nitride faster than silica in dilute HF, and Ge slower than Si in H₂O₂.", "Water's own path also runs in such a bath, so a barrier above water's doesn't mean that this etchant slows the step."], "members": [{"member": "Si(OH)–Si at a corner of a ten-atom cage cut from silicon and capped with H, as on a (111) face", "note": "Associative.", "ωB97M-V": 57.6, "PBE0-D3(BJ)": 64.9, "r²SCAN-D4": 62.7, "LC-ωPBE-D3(BJ)": 63.1, "ωB97M-V in C-PCM": 57.6}, {"member": "Si(OH)₂–Si on an edge of a ten-atom cage cut from silicon and capped with H, as on a (100) face", "note": "Associative.", "ωB97M-V": 61.1, "PBE0-D3(BJ)": 67.0, "r²SCAN-D4": 62.6, "LC-ωPBE-D3(BJ)": 65.7, "ωB97M-V in C-PCM": 53.9}, {"member": "Si(OH)–Si across the dimer of a nine-atom cage cut from Si(100) and capped with H", "note": "Direct. Its record lists a doubt.", "ωB97M-V": 65.6, "PBE0-D3(BJ)": 71.8, "r²SCAN-D4": 66.7, "LC-ωPBE-D3(BJ)": 69.9, "ωB97M-V in C-PCM": 64.1}, {"member": "Si(OH)–Si under the dimer of a nine-atom cage cut from Si(100) and capped with H", "note": "Associative.", "ωB97M-V": 51.8, "PBE0-D3(BJ)": 59.8, "r²SCAN-D4": 57.0, "LC-ωPBE-D3(BJ)": 54.3, "ωB97M-V in C-PCM": 53.0}], "agreement": {"margin": 4.0, "all methods": {"on_each_member's_sign": {"agree": 4, "disagree": 0}, "on_each_pair's_order": {"agree": 3, "disagree": 0, "too_close_to_tell": 3}}, "PBE0-D3(BJ) against ωB97M-V": {"on_each_member's_sign": {"agree": 4, "disagree": 0}, "on_each_pair's_order": {"agree": 5, "disagree": 0, "too_close_to_tell": 1}, "mean_difference": 6.85, "mean_absolute_difference_as_percent_of_the_mean_size": 11.6, "mean_absolute_difference_in_changes_between_members_as_percent_of_their_mean_size": 16.5}, "r²SCAN-D4 against ωB97M-V": {"on_each_member's_sign": {"agree": 4, "disagree": 0}, "on_each_pair's_order": {"agree": 4, "disagree": 0, "too_close_to_tell": 2}, "mean_difference": 3.23, "mean_absolute_difference_as_percent_of_the_mean_size": 5.5, "mean_absolute_difference_in_changes_between_members_as_percent_of_their_mean_size": 35.4}, "LC-ωPBE-D3(BJ) against ωB97M-V": {"on_each_member's_sign": {"agree": 4, "disagree": 0}, "on_each_pair's_order": {"agree": 5, "disagree": 0, "too_close_to_tell": 1}, "mean_difference": 4.23, "mean_absolute_difference_as_percent_of_the_mean_size": 7.2, "mean_absolute_difference_in_changes_between_members_as_percent_of_their_mean_size": 20.7}, "ωB97M-V in C-PCM against ωB97M-V": {"on_each_member's_sign": {"agree": 4, "disagree": 0}, "on_each_pair's_order": {"agree": 4, "disagree": 0, "too_close_to_tell": 2}, "mean_difference": -1.88, "mean_absolute_difference_as_percent_of_the_mean_size": 4.2, "mean_absolute_difference_in_changes_between_members_as_percent_of_their_mean_size": 59.5}}}, {"quantity": "the path's highest free energy above the separate reactants at 25 °C, in kJ/mol", "methods_and_checks": ["Each cluster is a free molecule, whose name gives the bond that breaks after a dash, or as atoms 1 and 2 of its SMILES, and one step's rate isn't a film's etch rate. The functionals' values are def2-TZVPD single points by PySCF 2.15.1, in SMD water unless another continuum is named, on B3LYP-D4's structures, which a learned potential proposed, and with B3LYP-D4's vibrations. Any CCSD(T) is Psi4 1.11's DLPNO, with MP2's correction to the basis limit and ωB97M-V's solvation. The separate reactants are the cluster alone, and the etchant with its waters, each at 1 mol/L but for water, which is pure. Every method's barrier is along the path whose top is the lowest found by ωB97M-V, though it may start from a minimum beside that path, and every method's highest free energy is on that same path, which needn't be the lowest by the other methods. These calculations missed their check against measurements. ωB97M-V's barriers are 13 kJ/mol (17%) off on average for molecules in water, and order 49 of 53 clearly different pairs rightly, but its differences are about as far off as the measured ones are large. Against films' etch rates it's 27 kJ/mol (30%) off for Si, Ge and their compounds, and 44 (54%) too low for metals' oxides. It orders only 24 of 35 clear pairs of films rightly, and wrongly makes nitride faster than silica in dilute HF, and Ge slower than Si in H₂O₂.", "Water's own path also runs in such a bath, so a barrier above water's doesn't mean that this etchant slows the step."], "members": [{"member": "Si(OH)–Si at a corner of a ten-atom cage cut from silicon and capped with H, as on a (111) face", "ωB97M-V": 39.6, "PBE0-D3(BJ)": 44.4, "r²SCAN-D4": 38.9, "LC-ωPBE-D3(BJ)": 48.4, "ωB97M-V in C-PCM": 36.9}, {"member": "Si(OH)₂–Si on an edge of a ten-atom cage cut from silicon and capped with H, as on a (100) face", "ωB97M-V": 37.4, "PBE0-D3(BJ)": 41.7, "r²SCAN-D4": 33.2, "LC-ωPBE-D3(BJ)": 47.6, "ωB97M-V in C-PCM": 29.6}, {"member": "Si(OH)–Si across the dimer of a nine-atom cage cut from Si(100) and capped with H", "ωB97M-V": 46.2, "PBE0-D3(BJ)": 50.7, "r²SCAN-D4": 41.7, "LC-ωPBE-D3(BJ)": 54.8, "ωB97M-V in C-PCM": 42.3}, {"member": "Si(OH)–Si under the dimer of a nine-atom cage cut from Si(100) and capped with H", "ωB97M-V": 34.0, "PBE0-D3(BJ)": 40.2, "r²SCAN-D4": 33.9, "LC-ωPBE-D3(BJ)": 41.1, "ωB97M-V in C-PCM": 31.9}], "agreement": {"margin": 4.0, "all methods": {"on_each_member's_sign": {"agree": 4, "disagree": 0}, "on_each_pair's_order": {"agree": 3, "disagree": 0, "too_close_to_tell": 3}}, "PBE0-D3(BJ) against ωB97M-V": {"on_each_member's_sign": {"agree": 4, "disagree": 0}, "on_each_pair's_order": {"agree": 4, "disagree": 0, "too_close_to_tell": 2}, "mean_difference": 4.95, "mean_absolute_difference_as_percent_of_the_mean_size": 12.6, "mean_absolute_difference_in_changes_between_members_as_percent_of_their_mean_size": 15.5}, "r²SCAN-D4 against ωB97M-V": {"on_each_member's_sign": {"agree": 4, "disagree": 0}, "on_each_pair's_order": {"agree": 3, "disagree": 0, "too_close_to_tell": 3}, "mean_difference": -2.38, "mean_absolute_difference_as_percent_of_the_mean_size": 6.0, "mean_absolute_difference_in_changes_between_members_as_percent_of_their_mean_size": 43.0}, "LC-ωPBE-D3(BJ) against ωB97M-V": {"on_each_member's_sign": {"agree": 4, "disagree": 0}, "on_each_pair's_order": {"agree": 4, "disagree": 0, "too_close_to_tell": 2}, "mean_difference": 8.67, "mean_absolute_difference_as_percent_of_the_mean_size": 22.1, "mean_absolute_difference_in_changes_between_members_as_percent_of_their_mean_size": 24.5}, "ωB97M-V in C-PCM against ωB97M-V": {"on_each_member's_sign": {"agree": 4, "disagree": 0}, "on_each_pair's_order": {"agree": 4, "disagree": 0, "too_close_to_tell": 2}, "mean_difference": -4.13, "mean_absolute_difference_as_percent_of_the_mean_size": 10.5, "mean_absolute_difference_in_changes_between_members_as_percent_of_their_mean_size": 47.2}}}]}